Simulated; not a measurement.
{"formula": "Sr2Rh4GeBi3", "space_group": "P-4m2", "property": "orbital make-up of the electronic states", "method": {"name": "r²SCAN, with Löwdin's projections of the states", "program": "our DFT code", "known_error": "In our tests on 61 crystals, our DFT code and VASP agreed within 0.05 eV on a centre and 1 point on a share nine times in ten, but another choice of orbitals often changes a share by 10 to 60% of itself, and typically moves a centre by 0.1 eV, or by 0.3 for an early metal's d and 0.7 for a metal's p."}, "notes": ["Our DFT code projects the states on free atoms' orbitals, made orthogonal by Löwdin's method, and our own script averages over energy, so counts and shares are approximate.", "A shell's centre is the mean energy of the middle 80% of its filled states, over all its element's atoms, and its marks are the means around their 10% and 90% points. Its count includes its share of the bonds, so a formally empty shell has one too.", "Energies are from the Fermi level, and states are counted down to −12 eV, or −17 for Ge 4s, Ge 4p, Bi 6s and Bi 6p. A shell may have gaps between its marks, so its centre is a mean and needn't be a level. Weight in a distant band can pull a mark far out, and the centre too.", "Densities of states are of both spins, and are converged to about 5%, except beside narrow peaks and in dips. Those at the Fermi level are averaged over about 0.1 eV, so beside a steep edge they take in its tail.", "The rest of the states lies in shells that aren't named, such as most elements' outer s, or in no orbital, as between the atoms. Most metals' empty p shells aren't projected on, so their neighbours' counts and shares take in part of that weight.", "The empty d shell of Sr is projected on for the shares, and not for the counts.", "The d shell of Sr is wide enough to take in part of the neighbours' states, so its weight at the Fermi level can be too high.", "These states are calculated without spin–orbit coupling, which would split Bi 6p."], "caution": "The crystal's structure or ground state is in some doubt; see the notes after the results.", "structure": {"cell": {"a": 4.583, "c": 10.836}, "sites": [["Sr", "2g", 0, 0.5, 0.2572], ["Rh", "1a", 0, 0, 0], ["Rh", "1b", 0.5, 0.5, 0], ["Rh", "2g", 0, 0.5, 0.6172], ["Ge", "1c", 0.5, 0.5, 0.5], ["Bi", "1d", 0, 0, 0.5], ["Bi", "2g", 0, 0.5, 0.8667]], "relaxed_in": "r²SCAN", "starting_structure": "a guess, made by putting other elements into a known structure and scaling its cell"}, "values": {"filled_shells": {"Rh 4d": {"electrons_per_atom": 8.6, "centre_eV": -2.33, "lower_mark_eV": -4.1, "upper_mark_eV": -1.0}, "Ge 4s": {"electrons_per_atom": 1.6, "centre_eV": -8.62, "lower_mark_eV": -9.6, "upper_mark_eV": -4.1}, "Ge 4p": {"electrons_per_atom": 2.9, "centre_eV": -2.95, "lower_mark_eV": -5.7, "upper_mark_eV": -0.5}, "Bi 6s": {"electrons_per_atom": 1.7, "centre_eV": -11.63, "lower_mark_eV": -12.1, "upper_mark_eV": -7.7}, "Bi 6p": {"electrons_per_atom": 3.5, "centre_eV": -3.5, "lower_mark_eV": -5.0, "upper_mark_eV": -0.7}}, "states_at_the_fermi_level_per_eV_per_atom": 0.58, "mean_states_per_eV_per_atom_in_ranges_from_the_fermi_level": {"−1.5 to 0 eV": 0.65, "−0.3 to 0 eV": 0.65, "0 to 0.3 eV": 0.57, "0 to 1.5 eV": 0.47}, "shares_at_the_fermi_level_percent": {"Rh 4d": 47, "Bi 6p": 22, "Sr 4d": 15, "Ge 4p": 8, "Bi 6s": 2, "Ge 4s": 1, "the rest": 6}, "states_at_the_fermi_level_per_eV_per_atom_of_its_element": {"Sr 4d": 0.43, "Rh 4d": 0.69, "Ge 4s": 0.039, "Ge 4p": 0.47, "Bi 6s": 0.033, "Bi 6p": 0.42}}, "ground_state": {"method": "r²SCAN", "program": "our DFT code", "energy_above_hull_meV_per_atom": 96, "magnetic_order": "ferromagnetic", "kind_of_order_is_decided_in_this_method": false}, "notes_on_the_results": {"notes": ["Within 1.5 eV of the Fermi level the density of states, per eV and atom and averaged over about 0.1 eV, is highest (1.07) at the lower end of that range. Within 1.5 eV of the Fermi level it is lowest (0.25) at +1.20 eV.", "The remaining notes are on the crystal's structure and ground state.", "The magnetic order is undecided, since the lowest states are too close to rank with confidence. DFT often gives a metal weak moments that the real one lacks, so this one's may not be real."]}, "run_times": {"this_property": ["Our DFT code, r²SCAN single point with density of states, 2 runs (10 atoms, 256 k-points, 1,176-point k-mesh for the density of states, spin-polarised): 88 s to 1.7 min each on 16 vCPUs (AMD EPYC).", "Of these, the runs added for the analysis of the shells (methods run: r²SCAN) used 28 vCPU-minutes.", "Of these, the runs added for the analysis of the Fermi level (methods run: r²SCAN) used 23 vCPU-minutes.", "A calculation may also rest on runs that weren't added for it."]}}